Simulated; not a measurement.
{"series": "Ordered monolayers: R = 1H,1H,2H,2H-perfluorodecyl; R–OH → RO* + ½ H₂", "what_changes": "the face", "about": "These values are gathered from the members' own records, and the series may have further members that aren't given here. A pair of members is compared in the methods that have both. The methods disagree on it if two put it in opposite orders, each by more than any stated margin, and it's otherwise too close to tell if one is within that margin. Signs are counted likewise. A percentage is null where the mean size is within the margin. Agreement between methods doesn't show that they're right.", "quantities": [{"quantity": "the energy of the equation, per molecule, in eV"}, {"quantity": "the change of work function, in eV", "members": [{"member": "bare Ag(111)", "note": "At 3.47 molecules per nm².", "rev-vdW-DF2": 1.25, "r²SCAN+rVV10": 1.34, "optB88-vdW": 1.29, "BEEF-vdW": 1.45}, {"member": "bare Al(111)", "note": "At 3.63 molecules per nm². This slab is thin: in single points with six more planes, three layers bound 0.05 to 0.14 eV (3 to 4%) more weakly, and their changes of work function were up to 0.1 eV (8%) more negative.", "rev-vdW-DF2": 0.12, "r²SCAN+rVV10": 0.02, "optB88-vdW": 0.15, "BEEF-vdW": 0.18}, {"member": "bare Au(111)", "note": "At 3.43 molecules per nm².", "rev-vdW-DF2": 0.95, "r²SCAN+rVV10": 1.09, "optB88-vdW": 1.0, "BEEF-vdW": 1.17}, {"member": "bare Co(0001)", "note": "At 3.17 molecules per nm².", "rev-vdW-DF2": -0.61, "r²SCAN+rVV10": -0.64, "optB88-vdW": -0.58, "BEEF-vdW": -0.46}, {"member": "bare Cu(100)", "note": "At 3.16 molecules per nm².", "rev-vdW-DF2": 0.49, "r²SCAN+rVV10": 0.5, "optB88-vdW": 0.51, "BEEF-vdW": 0.64}, {"member": "bare Cu(111)", "note": "At 3.04 molecules per nm².", "rev-vdW-DF2": -0.21, "r²SCAN+rVV10": -0.22, "optB88-vdW": -0.17, "BEEF-vdW": -0.08}, {"member": "bare Ir(111)", "note": "At 3.14 molecules per nm². ", "rev-vdW-DF2": 0.0, "r²SCAN+rVV10": 0.06, "optB88-vdW": 0.05}, {"member": "bare Mo(110)", "note": "At 3.58 molecules per nm².", "rev-vdW-DF2": 0.22, "r²SCAN+rVV10": 0.19}, {"member": "bare Ni(111)", "note": "At 3.21 molecules per nm².", "rev-vdW-DF2": -0.54, "r²SCAN+rVV10": -0.19, "optB88-vdW": -0.49, "BEEF-vdW": -0.39}, {"member": "bare NiAl(110)", "note": "At 3.46 molecules per nm².", "rev-vdW-DF2": 0.21, "r²SCAN+rVV10": 0.12, "optB88-vdW": 0.23, "BEEF-vdW": 0.3}, {"member": "bare Pt(111)", "note": "At 3.00 molecules per nm²."}, {"member": "bare Rh(111)", "note": "At 3.22 molecules per nm².", "rev-vdW-DF2": -0.1, "r²SCAN+rVV10": -0.03, "optB88-vdW": -0.06, "BEEF-vdW": 0.07}, {"member": "bare Ru(0001)", "note": "At 3.17 molecules per nm².", "rev-vdW-DF2": 0.02, "r²SCAN+rVV10": 0.05, "optB88-vdW": 0.07, "BEEF-vdW": 0.19}, {"member": "bare RuAl(110)", "note": "At 3.19 molecules per nm².", "rev-vdW-DF2": -0.12, "r²SCAN+rVV10": -0.15, "optB88-vdW": -0.1, "BEEF-vdW": -0.04}, {"member": "bare Ta(110)", "note": "At 3.26 molecules per nm².", "rev-vdW-DF2": -0.01, "r²SCAN+rVV10": -0.13, "optB88-vdW": 0.0, "BEEF-vdW": 0.05}, {"member": "bare TiN(100)", "note": "At 3.20 molecules per nm².", "rev-vdW-DF2": 0.82, "r²SCAN+rVV10": 1.0, "BEEF-vdW": 0.96}, {"member": "bare W(110)", "note": "At 3.54 molecules per nm².", "rev-vdW-DF2": -0.05, "r²SCAN+rVV10": -0.14, "optB88-vdW": -0.01, "BEEF-vdW": 0.04}]}]}